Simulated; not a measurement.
{"subject": "Segregation of C to the (10-12)[1-210] symmetric tilt boundary of Ru (hcp)", "series": ["Guests at the (10-12)[1-210] symmetric tilt boundary of Ru (hcp), in which the guest changes", "C at the grain boundaries of Ru (hcp), in which the boundary changes", "C at the (10-12)[1-210] symmetric tilt boundary of hcp metals, in which the host changes"], "method": "Plane-wave PAW r²SCAN, at a cutoff of 450 eV, with no spin–orbit coupling, zero-point energy or entropy. The periodic cell has 128 sites and one guest for every 0.69 nm² of the boundary, 8.3 Å from its images. Its size is fixed, and its second boundary, whose atoms are held, is 12.7 Å away. The learned potential PET-MAD proposed forms at the boundary from 120 starts. r²SCAN relaxed 18 of those forms, mostly the likeliest to be lowest. The perfect crystal, in a cell of 96 sites, was searched likewise. The starts had the guest both on sites and in holes, and an atom that it replaces goes to the perfect crystal. A guest beside a vacancy wasn't tried, and a large one may lie lower there. Relaxations ran to 0.015 eV/Å, looser than the program's default, on 6 k-points with a Gaussian smearing of 0.25 eV. Each energy is a single point on 36 k-points, at a smearing of 0.15 eV, with a search for lower electronic states, extrapolated to no smearing. In those the program solves a few k-points and interpolates to the rest, which isn't its default, and the search's trials take a coarser mesh. The other cells' meshes are about as dense. The other methods are such single points on r²SCAN's lowest structures, scaled to their own volume of Ru: PBEsol (390 eV, lengths × 0.9954) and RPBE (390 eV, lengths × 1.0116). Neighbours are an element's atoms up to 1.25 times as far as its nearest. A segregation energy is a form's energy less that of the guest's lowest form in the perfect crystal, so a negative one means that the boundary binds it. Whether the guest would dissolve or precipitate isn't tested.", "known_errors": "In our tests on 14 cases in metals, twice the area moved the lowest segregation energy by 0.04 eV on average (6% of the mean size, and at most 0.20 eV), and the change in the work of separation by 0.05 eV on average (5% of the mean size, and at most 0.39 eV). Harder searches on other potentials found a form over 0.05 eV lower, in the bulk or at the boundary, in none of 40 random cases, and on the faces in 1 of 40.", "lab_check": "This sort missed its lab check, of segregation energies in metals. Differences between guests' enthalpies in one metal were off by 0.43 eV, or 139% of their measured size. The median of three of our higher-energy boundaries stood for a polycrystal. Ours is the lowest site's energy at 0 K, while a measurement is made hot, and averages over many sites.", "clean_boundary": {"method": "r²SCAN", "crystal": "hcp", "disorientation_deg": 84.59, "energy_J_m2": 0.97, "excess_volume_A": 0.09, "work_of_separation_J_m2": 5.69, "roomiest_hole_radius_A": 1.89, "roomiest_hole_radius_in_the_bulk_A": 1.89, "repeat_in_coincidence_cells": 1, "found_by": "A search of 2,447 trials on interatomic potentials, ranked by the learned PET-MAD, varied the grains' slide, the boundary's number of atoms and its repeat, at the crystal's composition. r²SCAN relaxed the lowest candidates, and this is the lowest of those that ended soundly, or the simplest that ties with it."}, "in_the_perfect_crystal": [{"form": "interstitial", "r²SCAN": {"nearest_site_of_the_clean_cell_A": 1.89, "guest_to_neighbours_A": {"Ru": [2.0, 2.0, 2.0, 2.0, 2.0, 2.0]}, "guest_Voronoi_volume_A3": 8.0, "largest_move_of_the_host_A": 0.11, "guest_Bader_charge_e": -0.9}}, {"form": "off its site, with one Ru site left empty 1.6 Å away", "r²SCAN": {"site_without_the_guest": {"neighbours": "12 Ru at a mean 2.67 Å", "Voronoi_volume_A3": 13.5}, "guest_off_that_site_A": 1.59, "guest_to_neighbours_A": {"Ru": [1.97, 1.97, 1.98, 1.98, 2.2]}, "guest_Voronoi_volume_A3": 11.5, "largest_move_of_the_host_A": 0.08, "guest_Bader_charge_e": -0.76, "above_the_lowest_eV": 1.9}}], "at_the_boundary": [{"form": "interstitial, 1.2 Å from the plane", "such_places_per_nm2": 11.68, "r²SCAN": {"nearest_site_of_the_clean_cell_A": 1.83, "guest_to_neighbours_A": {"Ru": [1.99, 2.0, 2.01, 2.01, 2.21, 2.21]}, "guest_Voronoi_volume_A3": 9.1, "largest_move_of_the_host_A": 0.21, "guest_Bader_charge_e": -0.86, "segregation_energy_eV": -0.82}}, {"form": "interstitial, on the plane", "such_places_per_nm2": 5.84, "r²SCAN": {"nearest_site_of_the_clean_cell_A": 1.84, "guest_to_neighbours_A": {"Ru": [1.97, 1.97, 2.0, 2.01, 2.08, 2.09]}, "guest_Voronoi_volume_A3": 8.5, "largest_move_of_the_host_A": 0.13, "guest_Bader_charge_e": -0.89, "segregation_energy_eV": -0.42}}, {"form": "interstitial, 1.9 Å from the plane", "such_places_per_nm2": 11.68, "r²SCAN": {"nearest_site_of_the_clean_cell_A": 1.42, "guest_to_neighbours_A": {"Ru": [1.95, 1.98, 2.01, 2.01, 2.23, 2.24]}, "guest_Voronoi_volume_A3": 9.0, "largest_move_of_the_host_A": 0.56, "guest_Bader_charge_e": -0.85, "segregation_energy_eV": -0.26}}, {"form": "interstitial, 3.2 Å from the plane", "such_places_per_nm2": 11.68, "r²SCAN": {"nearest_site_of_the_clean_cell_A": 1.88, "guest_to_neighbours_A": {"Ru": [1.99, 1.99, 2.0, 2.0, 2.0, 2.01]}, "guest_Voronoi_volume_A3": 8.0, "largest_move_of_the_host_A": 0.12, "guest_Bader_charge_e": -0.91, "segregation_energy_eV": -0.12}}, {"form": "interstitial, 1.2 Å from the plane", "such_places_per_nm2": 11.68, "r²SCAN": {"nearest_site_of_the_clean_cell_A": 1.41, "guest_to_neighbours_A": {"Ru": [1.87, 1.9, 1.96, 1.97]}, "guest_Voronoi_volume_A3": 10.1, "largest_move_of_the_host_A": 0.46, "guest_Bader_charge_e": -0.69, "segregation_energy_eV": -0.05}}, {"form": "interstitial, 1.3 Å from the plane", "such_places_per_nm2": 11.68, "r²SCAN": {"nearest_site_of_the_clean_cell_A": 1.45, "guest_to_neighbours_A": {"Ru": [1.87, 1.96, 1.96, 1.99, 2.26]}, "guest_Voronoi_volume_A3": 9.6, "largest_move_of_the_host_A": 0.42, "guest_Bader_charge_e": -0.74, "segregation_energy_eV": 0.04}}, {"form": "interstitial, on the plane", "such_places_per_nm2": 5.84, "r²SCAN": {"nearest_site_of_the_clean_cell_A": 1.76, "guest_to_neighbours_A": {"Ru": [1.97, 2.0, 2.0, 2.01, 2.01, 2.05]}, "guest_Voronoi_volume_A3": 8.1, "largest_move_of_the_host_A": 0.22, "guest_Bader_charge_e": -0.91, "segregation_energy_eV": 0.05}}, {"form": "interstitial, 3.2 Å from the plane", "such_places_per_nm2": 11.68, "r²SCAN": {"nearest_site_of_the_clean_cell_A": 1.83, "guest_to_neighbours_A": {"Ru": [1.98, 1.98, 1.98, 2.0, 2.0, 2.02]}, "guest_Voronoi_volume_A3": 8.0, "largest_move_of_the_host_A": 0.16, "guest_Bader_charge_e": -0.9, "segregation_energy_eV": 0.11}}, {"form": "interstitial, 1.7 Å from the plane", "such_places_per_nm2": 11.68, "r²SCAN": {"nearest_site_of_the_clean_cell_A": 1.75, "guest_to_neighbours_A": {"Ru": [1.91, 1.93, 2.05, 2.05, 2.06, 2.06]}, "guest_Voronoi_volume_A3": 8.2, "largest_move_of_the_host_A": 0.16, "guest_Bader_charge_e": -0.88, "segregation_energy_eV": 0.24}}, {"form": "interstitial, on the plane", "such_places_per_nm2": 5.84, "r²SCAN": {"nearest_site_of_the_clean_cell_A": 1.61, "guest_to_neighbours_A": {"Ru": [1.88, 1.88, 1.92, 1.92]}, "guest_Voronoi_volume_A3": 10.3, "largest_move_of_the_host_A": 0.29, "guest_Bader_charge_e": -0.68, "segregation_energy_eV": 0.27}}, {"form": "in place of Ru, on the plane (the tightest site)", "such_places_per_nm2": 5.84, "r²SCAN": {"site_without_the_guest": {"neighbours": "11 Ru at a mean 2.61 Å", "Voronoi_volume_A3": 12.9}, "guest_off_that_site_A": 0.76, "guest_to_neighbours_A": {"Ru": [1.91, 2.2, 2.2, 2.2, 2.2]}, "guest_Voronoi_volume_A3": 11.5, "largest_move_of_the_host_A": 0.19, "guest_Bader_charge_e": -0.75, "segregation_energy_eV": 0.65}}, {"form": "off its site, 1.3 Å from the plane, with one Ru site left empty 1.7 Å away", "such_places_per_nm2": 11.68, "r²SCAN": {"site_without_the_guest": {"neighbours": "12 Ru at a mean 2.69 Å", "Voronoi_volume_A3": 13.6}, "guest_off_that_site_A": 1.73, "guest_to_neighbours_A": {"Ru": [2.0, 2.0, 2.04, 2.08, 2.08]}, "guest_Voronoi_volume_A3": 11.2, "largest_move_of_the_host_A": 0.14, "guest_Bader_charge_e": -0.79, "segregation_energy_eV": 0.81}}, {"form": "interstitial, 4.0 Å from the plane", "such_places_per_nm2": 11.68, "r²SCAN": {"nearest_site_of_the_clean_cell_A": 1.39, "guest_to_neighbours_A": {"Ru": [1.84, 1.89, 1.89, 1.92]}, "guest_Voronoi_volume_A3": 9.7, "largest_move_of_the_host_A": 0.46, "guest_Bader_charge_e": -0.67, "segregation_energy_eV": 0.89}}, {"form": "interstitial, 2.2 Å from the plane", "such_places_per_nm2": 11.68, "r²SCAN": {"nearest_site_of_the_clean_cell_A": 1.54, "guest_to_neighbours_A": {"Ru": [1.85, 1.88, 1.88, 1.9]}, "guest_Voronoi_volume_A3": 9.6, "largest_move_of_the_host_A": 0.3, "guest_Bader_charge_e": -0.68, "segregation_energy_eV": 0.93}}, {"form": "interstitial, 3.8 Å from the plane", "such_places_per_nm2": 11.68, "r²SCAN": {"nearest_site_of_the_clean_cell_A": 1.59, "guest_to_neighbours_A": {"Ru": [1.86, 1.88, 1.88, 1.9]}, "guest_Voronoi_volume_A3": 9.6, "largest_move_of_the_host_A": 0.29, "guest_Bader_charge_e": -0.68, "segregation_energy_eV": 1.03}}, {"form": "in place of Ru, 3.1 Å from the plane", "such_places_per_nm2": 11.68, "r²SCAN": {"site_without_the_guest": {"neighbours": "12 Ru at a mean 2.68 Å", "Voronoi_volume_A3": 13.6}, "guest_off_that_site_A": 1.0, "guest_to_neighbours_A": {"Ru": [1.91, 2.19, 2.19, 2.2, 2.21]}, "guest_Voronoi_volume_A3": 11.5, "largest_move_of_the_host_A": 0.48, "guest_Bader_charge_e": -0.75, "segregation_energy_eV": 1.1}}], "lowest_form": {"segregation_energy_eV": {"r²SCAN": -0.82, "PBEsol": -0.83, "RPBE": -0.7}, "agreement": "The methods agree on the sign. In r²SCAN, PBEsol and RPBE the boundary binds the guest. They span 0.13 eV, or 16% of the largest."}, "cohesion": {"method": "The cell is parted at the weakest cut that was found for the clean boundary (others may be as weak) by 13 Å of vacuum, with a dipole correction, and relaxed. The change in the work of separation is the guest's energy on the faces less that in its lowest form at the boundary (Rice and Wang's measure), so a positive one strengthens it and a negative one embrittles it. This is ideal brittle parting, with no plasticity, and it matters only as far as the guest gathers there. r²SCAN relaxed 9 of the potential's forms on the faces.", "lab_check": "This sort passed its lab check, of the sign of a guest's effect on cohesion in metals. Most of those measurements are loose, and the size of the change is unchecked.", "with_the_guest_in_its_lowest_form_on_or_just_under_either_face": {"form": "added, 0.6 Å beneath the outermost plane of a face, though open to the vacuum", "r²SCAN": {"guest_to_neighbours_A": {"Ru": [2.01, 2.01, 2.01, 2.01, 2.44]}, "largest_move_of_the_host_A": 0.1, "guest_Bader_charge_e": -0.84, "change_in_work_function_eV": -0.02, "segregation_energy_eV": -1.9}, "change_in_work_of_separation_eV_per_guest": {"r²SCAN": -1.09, "PBEsol": -1.04, "RPBE": -1.0}, "at_this_coverage": {"r²SCAN": {"J_m2": -0.25, "percent_of_the_clean_work": -4.5}}, "agreement": "The methods agree on the sign. In r²SCAN, PBEsol and RPBE it lowers the work of separation of the boundary. They span 0.09 eV, or 8% of the largest."}, "with_the_guest_left_where_that_cut_finds_it": {"form": "added, in the outermost plane of a face", "r²SCAN": {"guest_to_neighbours_A": {"Ru": [1.93, 1.93, 1.94]}, "largest_move_of_the_host_A": 0.11, "guest_Bader_charge_e": -0.66, "change_in_work_function_eV": 0.07, "segregation_energy_eV": -1.2}, "change_in_work_of_separation_eV_per_guest": {"r²SCAN": -0.39, "PBEsol": -0.29, "RPBE": -0.34}, "at_this_coverage": {"r²SCAN": {"J_m2": -0.09, "percent_of_the_clean_work": -1.6}}, "agreement": "The methods agree on the sign. In r²SCAN, PBEsol and RPBE it lowers the work of this parting, which isn't the easiest. They span 0.10 eV, or 26% of the largest."}}, "structure": {"about": "The lowest form at the boundary, relaxed in r²SCAN, in Å, from the guest outwards. The boundary is normal to z.", "cell": [[5.408, 6.333, 0.0], [-5.408, 6.333, 0.0], [0.0, 0.0, 25.388]], "atoms": "C 0.00 0.00 0.00; Ru 0.01 1.98 -0.11; Ru 0.00 -1.84 -0.79; Ru -1.41 -0.01 1.43; Ru 1.42 -0.01 1.43; Ru -1.36 0.27 -1.72; Ru 1.37 0.27 -1.72; Ru -1.35 -2.61 1.25; Ru 1.36 -2.61 1.25; Ru 0.00 1.97 2.62; Ru -2.72 -1.74 -0.72; Ru -2.71 1.90 -0.07; Ru 2.73 -1.74 -0.72; Ru 2.72 1.90 -0.07; Ru 0.00 -1.73 3.21; Ru 0.00 -1.49 -3.34; Ru -1.36 2.86 -2.22; Ru 1.37 2.86 -2.22; Ru 0.00 1.11 -3.81; Ru -1.34 3.75 1.24; Ru 1.36 3.75 1.24; Ru -2.71 1.93 2.57; Ru 2.72 1.93 2.57; Ru -4.04 0.00 1.23; Ru 4.05 0.00 1.23; Ru -1.35 -3.49 -2.23; Ru 1.36 -3.49 -2.23; Ru -4.03 0.28 -1.69; Ru 4.04 0.28 -1.69; Ru -1.35 0.28 4.17; Ru 1.35 0.28 4.17; Ru 0.01 -4.45 -0.09; Ru -2.70 -1.48 -3.31; Ru 2.71 -1.48 -3.31; Ru -2.69 -1.70 3.21; Ru 2.70 -1.70 3.21; Ru 0.00 4.66 -0.72; Ru -2.70 1.11 -3.82; Ru 2.71 1.11 -3.82; Ru 0.00 -4.44 2.55; Ru -1.35 -0.62 -5.40; Ru 1.36 -0.62 -5.40; Ru 0.00 4.63 3.21; Ru -1.35 2.87 4.71; Ru 1.36 2.87 4.71; Ru -4.05 0.29 4.17; Ru 4.06 0.29 4.17; Ru 0.01 4.85 -3.30; Ru -1.35 3.11 -4.85; Ru 1.35 3.11 -4.85; Ru 0.00 -1.47 5.78; Ru -1.35 -3.22 -4.86; Ru 1.36 -3.22 -4.86; Ru -1.35 -3.47 4.70; Ru 1.36 -3.47 4.70; Ru 0.00 1.13 6.29; Ru 0.00 -5.23 -3.80; Ru -2.70 -1.47 5.78; Ru 2.71 -1.47 5.78; Ru 0.00 1.40 -6.45; Ru -4.05 -0.62 -5.39; Ru 4.06 -0.62 -5.39; Ru -2.70 1.12 6.27; Ru 2.71 1.12 6.27; Ru -2.70 1.40 -6.45; Ru 2.71 1.40 -6.45; Ru 0.00 -2.34 -6.94; Ru 0.00 4.87 5.79; Ru -2.70 -2.34 -6.94; Ru 2.71 -2.34 -6.94; Ru -1.35 -0.60 7.86; Ru 1.35 -0.60 7.86; Ru 0.00 3.99 -6.94; Ru -1.35 3.13 7.33; Ru 1.36 3.13 7.33; Ru -1.35 -3.20 7.32; Ru 1.36 -3.20 7.32; Ru 0.00 -4.93 -6.45; Ru -1.35 -0.35 -8.02; Ru 1.36 -0.35 -8.02; Ru 0.00 -5.22 6.27; Ru -4.05 -0.61 7.86; Ru 4.06 -0.61 7.86; Ru -1.35 2.23 -8.55; Ru 1.35 2.23 -8.55; Ru -4.05 -0.35 -8.02; Ru 4.06 -0.35 -8.02; Ru 0.00 1.41 8.92; Ru -2.70 1.41 8.91; Ru 2.71 1.41 8.91; Ru -1.35 -4.10 -8.55; Ru 1.35 -4.10 -8.55; Ru 0.00 -2.33 9.40; Ru 0.00 -2.10 -9.51; Ru -2.70 -2.33 9.40; Ru 2.71 -2.33 9.40; Ru -2.70 -2.10 -9.51; Ru 2.71 -2.10 -9.51; Ru 0.00 0.63 -10.15; Ru 0.00 -4.92 8.92; Ru 0.00 4.00 9.41; Ru 0.00 4.23 -9.51; Ru -2.70 0.63 -10.15; Ru 2.71 0.63 -10.15; Ru -1.35 -0.34 10.49; Ru 1.36 -0.34 10.49; Ru -4.05 -0.35 10.49; Ru 4.06 -0.35 10.49; Ru -1.35 2.23 11.01; Ru 1.36 2.23 11.01; Ru -1.35 -1.22 -11.46; Ru 1.35 -1.22 -11.46; Ru 0.00 -5.71 -10.15; Ru -1.35 2.52 -11.46; Ru 1.35 2.52 -11.46; Ru -1.35 -4.10 11.01; Ru 1.35 -4.10 11.01; Ru -1.35 -3.81 -11.46; Ru 1.35 -3.81 -11.46; Ru 0.00 -2.10 11.98; Ru -4.05 -1.22 -11.46; Ru 4.06 -1.22 -11.46; Ru -2.70 -2.10 11.98; Ru 2.71 -2.10 11.98; Ru 0.00 0.63 12.62; Ru 0.00 4.23 11.98; Ru -2.70 0.63 12.62; Ru 2.71 0.63 12.62; Ru 0.00 -5.71 12.62"}, "run_times": ["relaxations with the learned potential PET-MAD, which propose the guest's sites, 3 runs (96 to 128 atoms): 130 to 437 s each on 16 vCPUs (AMD EPYC).", "r²SCAN relaxation, 29 runs (96 to 129 atoms): 79 to 1,111 s each on 8 vCPUs (AMD EPYC).", "r²SCAN single point, with a search for lower electronic states, in the DFT code, 3 runs (96 to 97 atoms): 659 to 758 s each on 8 vCPUs (AMD EPYC).", "PBEsol stresses of the perfect crystal, for its lattice, in the DFT code (2 atoms): 13 s on 16 vCPUs (AMD EPYC).", "PBEsol single point, with a search for lower electronic states, in the DFT code, 2 runs (96 to 97 atoms): 377 to 478 s each on 8 vCPUs (AMD EPYC).", "RPBE stresses of the perfect crystal, for its lattice, in the DFT code (2 atoms): 13 s on 16 vCPUs (AMD EPYC).", "RPBE single point, with a search for lower electronic states, in the DFT code, 2 runs (96 to 97 atoms): 419 to 478 s each on 8 vCPUs (AMD EPYC).", "r²SCAN single point, with a search for lower electronic states, in the DFT code (128 atoms): 493 s on 16 vCPUs (AMD EPYC).", "r²SCAN single point, with a search for lower electronic states, in the DFT code, 9 runs (128 to 129 atoms): 40 to 62 s each on one H200.", "r²SCAN single point, with a search for lower electronic states, in the DFT code, 10 runs (128 to 129 atoms): 40 to 81 s each on one H100.", "PBEsol single point, with a search for lower electronic states, in the DFT code, 4 runs (128 to 129 atoms): 22 to 28 s each on one H200.", "PBEsol single point, with a search for lower electronic states, in the DFT code (128 atoms): 23 s on one H100.", "RPBE single point, with a search for lower electronic states, in the DFT code, 4 runs (128 to 129 atoms): 21 to 38 s each on one H200.", "RPBE single point, with a search for lower electronic states, in the DFT code (128 atoms): 24 s on one H100.", "r²SCAN relaxation, 7 runs (128 to 129 atoms): 16 to 21 s each on one H100.", "r²SCAN relaxation, 3 runs (128 to 129 atoms): 17 to 32 s each on one H200."]}